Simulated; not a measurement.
{"material": "R-3m La₂GeI₂(0001) on C2/m Ga₄GeO₈(20-1)", "family": "junctions of semiconductors and insulators", "design": {"substrate": "Ga4GeO8", "film": "La2GeI2", "fit": 1}, "method": "One abrupt interface between two stoichiometric slabs in vacuum, at 0 K, with the film strained to the substrate. Indices are on the axes of each space group's standard setting. Each crystal was relaxed beforehand in r²SCAN+rVV10 in VASP. The learned potential PET-MAD ranked its faces and endings, and with D3 chose the arrangement, and but for magnetic metals and some other magnets set the film's thinning and inner displacements and each slab's far face, which DFT holds as they are. r²SCAN+rVV10 in our DFT code (PAW, 480 eV, dipole correction) relaxed up to 6 Å on each side of the interface, and the same atoms of each slab alone, for up to three pairs of endings. The values are those of the pair with the highest work of separation less the cost of its two cuts, which is the potential's less what the bare slabs gain in DFT. Band edges are those of the unstrained bulk crystals in HSE06, plus any spin–orbit shift from r²SCAN in VASP, lined up by the atoms' potentials in each slab's middle, and followed to the interface along any field there.", "check_against_measurements": {"summary": "The valence offsets were compared with published measurements on 103 pairs, whatever face was measured, and the conduction offsets on 40, many of them derived from measured gaps. They were 0.91 and 0.93 eV off (root mean square). Half of the valence offsets were within 0.38 eV, but 19 missed by over 1 eV, and the worst by 3.9 eV. Sorted afterwards, those with a face that is said to be made neutral by a partly filled plane, or with a warning of a field, did no better than predicting no change, and those with a gap of over 6 eV were about 1.2 eV off. The work and the dipole are unchecked. About a fifth of the library was added after this comparison: most of its magnets, ordered alloys and semimetals, every crystal of over 24 atoms, and those with Pr, Nd or a noble gas.", "properties": {"valence offset": {"bar": "missed, with a mean error in a change of 0.92 eV, against a bar of 0.35 and 1.76 for predicting no change", "least_change_taken_as_resolved": "0.95 eV"}, "conduction offset": {"bar": "missed, with a mean error in a change of 0.70 eV, against a bar of 0.35 and 1.42 for predicting no change", "least_change_taken_as_resolved": "0.95 eV"}}}, "known_limit": "Our DFT code often warns that a k-mesh, which is shifted off Γ, lacks the crystal's symmetry. For 107 bulk crystals with that warning, the HSE06 gaps were within 0.1 eV of VASP's. Its effect on the slabs is untested.", "warnings": ["Nothing tests how far the two crystals would react in time, or whether this interface could be grown. Other faces, endings or oxygen contents can give very different values."], "caution": "Some of these results are doubtful; see the notes after them.", "substrate": {"formula": "Ga4GeO8", "space_group": "C2/m", "lattice_lengths_A": [12.183, 3.007, 9.402], "face": "(20-1)", "cells_in_the_ending": 1, "outer_planes_before_relaxing": "O, Ga at 1.0 Å, GaO₂ at 2.2 Å, O at 2.6 Å", "on_the_relaxed_bare_face": "each element's outermost atom lies at a depth of 0.0 Å for O, 0.9 Å for Ga and 3.1 Å for Ge", "hse06_gap_eV": 4.25, "r2scan_rvv10_gap_without_spin_orbit_coupling_eV": 3.02, "spin_orbit_coupling_included": true, "bare_ionisation_energy_eV": 10.05, "bare_electron_affinity_eV": 5.8}, "film": {"formula": "La2GeI2", "space_group": "R-3m", "lattice_lengths_A": [4.477, 4.477, 32.445], "face": "(0001)", "cells_in_the_ending": 1, "outer_planes_before_relaxing": "I, La at 2.1 Å", "on_the_relaxed_bare_face": "each element's outermost atom lies at a depth of 0.0 Å for I, 2.1 Å for La and 3.7 Å for Ge", "note": "The lattice lengths are the unstrained crystal's, and the bare levels the strained film's.", "hse06_gap_eV": 0.64, "r2scan_rvv10_gap_without_spin_orbit_coupling_eV": 0.61, "spin_orbit_coupling_included": true, "bare_ionisation_energy_eV": 5.07, "bare_electron_affinity_eV": 4.43}, "fit": "4 cells of La₂GeI₂(0001) on 3 of Ga₄GeO₈(20-1), with [1-210] along [132], in 69.6 Å² and 177 atoms; the film is strained by +0.8% and −0.5% in the plane and +0.1% along its normal", "values": {"valence_offset_eV": 4.13, "conduction_offset_eV": 0.52, "work_of_separation_J_per_m2": 0.19, "shortest_distance_across_A": 3.21, "interface_dipole_eV": -0.85, "alignment": "staggered (type II), with the lower conduction edge in Ga₄GeO₈ and the higher valence edge in La₂GeI₂"}, "standard_errors": {"valence_offset_eV": 0.2, "conduction_offset_eV": 0.2, "interface_dipole_eV": 0.2}, "definitions": {"valence_offset_eV": "The film's valence edge less the substrate's.", "conduction_offset_eV": "The film's conduction edge less the substrate's.", "work_of_separation_J_per_m2": "The energy to part the interface into two relaxed slabs, with the film still strained.", "shortest_distance_across_A": "The shortest distance between an atom of the substrate and one of the film.", "interface_dipole_eV": "How far joining raises the film's levels against the substrate's, from where a common vacuum level puts them.", "standard_errors": "Rough allowances for tied endings, a field in a slab, charge in r²SCAN's bands or a semimetal's gap on the k-mesh. They aren't statistical, and leave out the method's own error."}, "search": ["the learned potential PET-MAD, with D3's dispersion, relaxed 32 placings, and has a work of separation of 0.31 J/m² for this one", "Ga₄GeO₈ ends, before relaxing and in one cell of its face, in O, Ga at 1.0 Å, GaO₂ at 2.2 Å, O at 2.6 Å", "La₂GeI₂ ends, before relaxing and in one cell of its face, in I, La at 2.1 Å"], "other_endings": [], "bonding": "shortest distance across 3.21 Å (I–O, the film's atom first); contacts within 1.17 times their covalent radii and 0.7 Å of both atoms' shortest: none", "structure": {"cell_A": [[-4.511, -7.718, 0.0], [4.511, -7.718, 0.0], [0.0, 0.0, 64.0]], "symbols": "O Ga O O Ga O Ge O Ga O O Ga O O Ga O O Ga O Ge O Ga O O Ga O O Ga O O Ga O Ge O Ga O O Ga O O Ga O O Ga O Ge O Ga O O Ga O O Ga O O Ga O Ge O Ga O O Ga O O Ga O O Ga O Ge O Ga O O Ga O O Ga O O Ga O Ge O Ga O O Ga O O Ga O O Ga O Ge O Ga O O Ga O O Ga O O Ga O Ge O Ga O O Ga O I La Ge La I I La Ge La I I La Ge La I I La Ge La I I La Ge La I I La Ge La I I La Ge La I I La Ge La I I La Ge La I I La Ge La I I La Ge La I I La Ge La I", "substrate_atoms": 117, "positions_from_the_learned_potential_A": [[-1.5, -6.62, 6.92], [0.0, -6.8, 7.8], [3.0, -8.34, 8.95], [-0.0, -5.35, 9.16], [-1.51, -4.06, 9.38], [-0.0, -2.87, 9.28], [-0.0, -1.13, 10.01], [-1.51, -7.18, 10.84], [-0.0, -6.05, 11.1], [-1.5, -4.61, 11.24], [3.01, -9.4, 11.18], [-1.5, -3.09, 12.35], [0.0, -6.18, 13.04], [0.0, -3.14, 13.37], [-1.5, -6.27, 14.07], [0.0, -0.1, 15.08], [-1.5, -4.78, 15.2], [0.0, -3.41, 15.3], [3.01, -9.98, 15.62], [3.01, -8.25, 16.24], [0.0, -6.53, 16.86], [-1.5, -5.38, 17.18], [0.0, -4.01, 17.28], [-0.0, -0.98, 17.41], [-0.0, -2.52, 18.42], [-1.5, -5.65, 19.11], [-1.5, -2.61, 19.44], [0.0, -5.71, 20.12], [-0.0, -7.12, 21.31], [0.0, -4.2, 21.25], [-1.5, -2.75, 21.36], [-0.0, -1.63, 21.67], [-1.5, -7.67, 22.47], [-1.5, -5.94, 23.22], [0.0, -4.75, 23.1], [-1.51, -3.46, 23.34], [3.01, -8.17, 23.55], [3.01, -9.73, 24.64], [-0.0, -2.21, 25.56], [1.5, -6.62, 6.92], [3.01, -6.8, 7.8], [-3.01, -8.34, 8.95], [3.01, -5.35, 9.16], [1.5, -4.06, 9.38], [-1.51, -10.58, 9.28], [-1.51, -8.85, 10.01], [1.5, -7.18, 10.84], [3.0, -6.05, 11.1], [1.5, -4.61, 11.24], [-3.01, -9.4, 11.18], [1.5, -3.09, 12.35], [3.01, -6.18, 13.04], [-1.5, -10.86, 13.37], [1.5, -6.27, 14.07], [-1.5, -7.81, 15.08], [1.5, -4.78, 15.2], [-1.5, -11.13, 15.3], [-3.01, -9.98, 15.62], [-3.01, -8.25, 16.24], [3.01, -6.53, 16.86], [1.5, -5.38, 17.18], [-1.5, -11.73, 17.28], [-1.5, -8.69, 17.41], [-1.5, -10.24, 18.42], [1.5, -5.65, 19.11], [1.5, -2.61, 19.44], [3.01, -5.71, 20.12], [3.01, -7.11, 21.32], [-1.5, -11.91, 21.24], [1.5, -2.75, 21.36], [-1.51, -9.35, 21.68], [1.5, -7.67, 22.46], [1.51, -5.94, 23.22], [-1.5, -12.46, 23.1], [1.51, -3.45, 23.35], [-3.02, -8.16, 23.54], [-3.01, -9.71, 24.64], [-1.5, -9.77, 25.57], [-0.0, -14.33, 6.92], [-3.01, -6.8, 7.8], [-0.0, -8.34, 8.95], [-3.01, -5.35, 9.16], [-0.0, -11.78, 9.38], [1.5, -10.58, 9.28], [1.5, -8.85, 10.01], [-0.0, -14.9, 10.84], [-3.01, -6.05, 11.1], [0.0, -12.32, 11.24], [-0.0, -9.4, 11.18], [0.0, -10.81, 12.35], [-3.01, -6.18, 13.04], [1.5, -10.86, 13.37], [0.0, -13.99, 14.07], [1.5, -7.81, 15.08], [0.0, -12.5, 15.2], [1.5, -11.13, 15.3], [-0.0, -9.98, 15.62], [-0.0, -8.25, 16.24], [-3.01, -6.53, 16.86], [0.0, -13.1, 17.18], [1.5, -11.73, 17.28], [1.5, -8.69, 17.41], [1.5, -10.24, 18.42], [0.0, -13.36, 19.11], [0.0, -10.33, 19.44], [-3.01, -5.71, 20.12], [-3.01, -7.12, 21.31], [1.5, -11.91, 21.25], [-0.0, -10.46, 21.37], [1.5, -9.35, 21.67], [-0.0, -15.39, 22.46], [-0.0, -13.66, 23.22], [1.5, -12.46, 23.1], [-0.01, -11.17, 23.35], [0.01, -8.16, 23.54], [-0.0, -9.71, 24.64], [1.5, -9.89, 25.56], [2.85, -9.21, 57.08], [0.59, -2.76, 55.01], [-3.92, -7.91, 53.34], [2.85, -9.19, 51.65], [0.59, -2.75, 49.59], [-3.92, -7.91, 46.23], [-1.66, -9.19, 44.17], [0.59, -2.76, 42.5], [-3.92, -7.9, 40.82], [-1.66, -9.18, 38.76], [0.59, -2.77, 35.4], [-3.92, -7.91, 33.34], [-1.67, -9.2, 31.66], [0.59, -2.75, 29.93], [-3.91, -7.83, 27.98], [0.59, -5.35, 57.08], [2.85, -6.62, 55.01], [-1.66, -11.77, 53.34], [0.59, -5.33, 51.65], [2.85, -6.61, 49.59], [-1.66, -11.77, 46.23], [0.59, -13.05, 44.17], [2.85, -6.62, 42.5], [-1.66, -11.76, 40.82], [0.59, -13.04, 38.76], [2.85, -6.63, 35.4], [-1.66, -11.77, 33.34], [0.59, -13.03, 31.69], [2.85, -6.62, 29.98], [-1.67, -11.8, 27.98], [0.59, -13.07, 57.08], [-1.66, -6.62, 55.01], [-1.66, -4.05, 53.34], [0.59, -13.05, 51.65], [-1.66, -6.61, 49.59], [-1.66, -4.06, 46.23], [0.59, -5.33, 44.17], [-1.66, -6.62, 42.5], [-1.66, -4.04, 40.82], [0.59, -5.32, 38.76], [-1.66, -6.63, 35.4], [-1.66, -4.05, 33.34], [0.59, -5.32, 31.69], [-1.66, -6.6, 29.98], [-1.67, -4.06, 27.96], [-1.66, -9.21, 57.08], [0.59, -10.48, 55.01], [0.59, -7.91, 53.34], [-1.66, -9.19, 51.65], [0.59, -10.47, 49.59], [0.59, -7.91, 46.23], [2.85, -9.19, 44.17], [0.59, -10.48, 42.5], [0.59, -7.9, 40.82], [2.85, -9.18, 38.76], [0.59, -10.49, 35.4], [0.59, -7.91, 33.34], [2.84, -9.2, 31.66], [0.59, -10.47, 29.93], [0.57, -7.84, 27.97]], "relaxed_positions_A": [[-1.5, -6.62, 6.92], [0.0, -6.8, 7.8], [3.0, -8.34, 8.95], [-0.0, -5.35, 9.16], [-1.51, -4.06, 9.38], [-0.0, -2.87, 9.28], [-0.0, -1.13, 10.01], [-1.51, -7.18, 10.84], [-0.0, -6.05, 11.1], [-1.5, -4.61, 11.24], [3.01, -9.4, 11.18], [-1.5, -3.09, 12.35], [0.0, -6.18, 13.04], [0.0, -3.14, 13.37], [-1.5, -6.27, 14.07], [0.0, -0.1, 15.08], [-1.5, -4.78, 15.2], [0.0, -3.41, 15.3], [3.01, -9.98, 15.62], [3.01, -8.25, 16.24], [0.0, -6.53, 16.86], [-1.5, -5.38, 17.18], [0.0, -4.01, 17.28], [0.0, -0.98, 17.41], [0.0, -2.52, 18.42], [-1.5, -5.65, 19.11], [-1.5, -2.61, 19.44], [0.0, -5.71, 20.12], [-0.0, -7.12, 21.3], [0.0, -4.2, 21.24], [-1.5, -2.75, 21.37], [-0.0, -1.62, 21.64], [-1.5, -7.66, 22.46], [-1.5, -5.93, 23.19], [0.0, -4.74, 23.11], [-1.51, -3.45, 23.31], [3.01, -8.18, 23.53], [3.01, -9.73, 24.65], [-0.0, -2.27, 25.52], [1.5, -6.62, 6.92], [3.01, -6.8, 7.8], [-3.01, -8.34, 8.95], [3.01, -5.35, 9.16], [1.5, -4.06, 9.38], [-1.51, -10.58, 9.28], [-1.51, -8.85, 10.01], [1.5, -7.18, 10.84], [3.0, -6.05, 11.1], [1.5, -4.61, 11.24], [-3.01, -9.4, 11.18], [1.5, -3.09, 12.35], [3.01, -6.18, 13.04], [-1.5, -10.86, 13.37], [1.5, -6.27, 14.07], [-1.5, -7.81, 15.08], [1.5, -4.78, 15.2], [-1.5, -11.13, 15.3], [-3.01, -9.98, 15.62], [-3.01, -8.25, 16.24], [3.01, -6.53, 16.86], [1.5, -5.38, 17.18], [-1.5, -11.73, 17.28], [-1.5, -8.69, 17.41], [-1.5, -10.24, 18.42], [1.5, -5.65, 19.11], [1.5, -2.61, 19.44], [3.01, -5.71, 20.12], [3.01, -7.12, 21.3], [-1.5, -11.91, 21.24], [1.5, -2.75, 21.38], [-1.5, -9.34, 21.65], [1.5, -7.67, 22.46], [1.5, -5.93, 23.19], [-1.5, -12.46, 23.1], [1.51, -3.44, 23.32], [-3.02, -8.17, 23.52], [-3.01, -9.71, 24.65], [-1.5, -9.77, 25.55], [-0.0, -14.33, 6.92], [-3.01, -6.8, 7.8], [-0.0, -8.34, 8.95], [-3.01, -5.35, 9.16], [-0.0, -11.78, 9.38], [1.5, -10.58, 9.28], [1.5, -8.85, 10.01], [-0.0, -14.9, 10.84], [-3.01, -6.05, 11.1], [0.0, -12.32, 11.24], [-0.0, -9.4, 11.18], [0.0, -10.81, 12.35], [-3.01, -6.18, 13.04], [1.5, -10.86, 13.37], [0.0, -13.99, 14.07], [1.5, -7.81, 15.08], [0.0, -12.5, 15.2], [1.5, -11.13, 15.3], [0.0, -9.98, 15.62], [0.0, -8.25, 16.24], [-3.01, -6.53, 16.86], [0.0, -13.1, 17.18], [1.5, -11.73, 17.28], [1.5, -8.69, 17.41], [1.5, -10.24, 18.42], [0.0, -13.36, 19.11], [0.0, -10.33, 19.44], [-3.01, -5.71, 20.12], [-3.01, -7.12, 21.3], [1.5, -11.92, 21.24], [-0.0, -10.46, 21.38], [1.5, -9.34, 21.64], [-0.0, -15.39, 22.46], [-0.0, -13.65, 23.19], [1.5, -12.45, 23.11], [-0.01, -11.16, 23.33], [0.01, -8.17, 23.52], [0.0, -9.7, 24.65], [1.5, -9.94, 25.53], [2.84, -9.24, 57.14], [0.59, -2.79, 55.07], [-3.92, -7.93, 53.4], [2.84, -9.21, 51.71], [0.59, -2.78, 49.65], [-3.92, -7.94, 46.29], [-1.67, -9.22, 44.23], [0.59, -2.79, 42.56], [-3.92, -7.93, 40.89], [-1.67, -9.21, 38.83], [0.59, -2.8, 35.46], [-3.92, -7.93, 33.41], [-1.67, -9.22, 31.72], [0.59, -2.77, 30.02], [-3.91, -7.85, 28.01], [0.59, -5.38, 57.14], [2.84, -6.65, 55.07], [-1.67, -11.79, 53.4], [0.59, -5.35, 51.71], [2.84, -6.63, 49.65], [-1.67, -11.8, 46.29], [0.59, -13.08, 44.23], [2.84, -6.64, 42.56], [-1.67, -11.79, 40.89], [0.59, -13.07, 38.83], [2.84, -6.65, 35.46], [-1.67, -11.79, 33.41], [0.59, -13.06, 31.74], [2.84, -6.63, 30.06], [-1.67, -11.82, 28.01], [0.59, -13.1, 57.14], [-1.67, -6.65, 55.07], [-1.67, -4.08, 53.4], [0.59, -13.07, 51.71], [-1.67, -6.63, 49.65], [-1.67, -4.08, 46.29], [0.59, -5.36, 44.23], [-1.67, -6.64, 42.56], [-1.67, -4.07, 40.89], [0.59, -5.35, 38.83], [-1.67, -6.65, 35.46], [-1.67, -4.08, 33.41], [0.59, -5.34, 31.74], [-1.67, -6.62, 30.06], [-1.66, -4.09, 28.01], [-1.67, -9.24, 57.14], [0.59, -10.51, 55.07], [0.59, -7.93, 53.4], [-1.67, -9.21, 51.71], [0.59, -10.49, 49.65], [0.59, -7.94, 46.29], [2.84, -9.22, 44.23], [0.59, -10.5, 42.56], [0.59, -7.93, 40.89], [2.84, -9.21, 38.83], [0.59, -10.51, 35.46], [0.59, -7.93, 33.41], [2.84, -9.22, 31.72], [0.59, -10.49, 30.02], [0.58, -7.86, 28.01]], "largest_force_eV_per_A": 0.01}, "notes_on_the_results": {"warnings": ["The slab of Ga₄GeO₈ carries a field, by which its levels are put 0.12 eV lower at the interface than in its middle. The values are less sure for that.", "In r²SCAN's narrower gaps the two crystals' bands overlap, so charge that passes between them may make the offsets too small."]}, "run_times": ["structure search with the learned potential PET-MAD and D3 (177 atoms): 518 s on 16 vCPUs (AMD EPYC).", "r²SCAN+rVV10 potentials and edges of a bulk crystal in our DFT code, 2 runs (5 to 13 atoms): 5 to 10 s each on 16 vCPUs (AMD EPYC, Intel Xeon).", "HSE06 band edges of a bulk crystal in our DFT code, 2 runs (5 to 13 atoms): 9 to 13 s each on 16 vCPUs (AMD EPYC, Intel Xeon).", "r²SCAN+rVV10 relaxation of a slab in our DFT code, 3 runs (60 to 177 atoms): 67 to 374 s each on 16 vCPUs (AMD EPYC, Intel Xeon).", "r²SCAN+rVV10 single point of a slab in our DFT code (177 atoms): 322 s on 60 vCPUs (Intel Xeon).", "r²SCAN+rVV10 single point of a slab in our DFT code, 2 runs (60 to 117 atoms): 89 to 350 s each on 16 vCPUs (AMD EPYC, Intel Xeon)."]}